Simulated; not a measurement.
{"formula": "Cs6VAs4", "space_group": "P6_3mc", "property": "Bader charges", "method": {"name": "r²SCAN+rVV10, with Bader's analysis of the density", "program": "our DFT code", "known_error": "In our tests on over 100 crystals, our DFT code's and VASP's mean charges of an element differed by 0.01 e in the median, and by about 0.3 e at most, in perchlorates, where our DFT code's match a calculation with all the electrons."}, "notes": ["A Bader charge is not an oxidation state: in a salt it's usually smaller, and in an alloy it also counts how the atoms share the space.", "Our own script averages the atoms' charges, and gives any maximum of the density on a bond between two like atoms of a non-metal or metalloid to those atoms.", "Electrons between the atoms, as in an electride, count as an atom's unless the density has a maximum there."], "caution": "The crystal's structure or ground state is in some doubt; see the notes after the results.", "values": {"mean_charges_e": {"Cs": 0.69, "V": 1.19, "As": -1.34}, "mean_basin_volumes_Å3": {"Cs": 40.7, "V": 12.3, "As": 44.0}}, "structure": {"cell": {"a": 10.821, "c": 8.859}, "sites": [["Cs", "6c", 0.1437, 0.8563, 0], ["Cs", "6c", 0.4637, 0.5363, 0.3108], ["V", "2b", "1/3", "2/3", 0.71], ["As", "2b", "1/3", "2/3", 0.9749], ["As", "6c", 0.2132, 0.7868, 0.6254]], "relaxed_in": "r²SCAN+rVV10", "starting_structure": "a guess, made by putting other elements into another crystal's structure, and relaxing or resizing it with learned potentials"}, "ground_state": {"method": "r²SCAN+rVV10", "program": "our DFT code", "energy_above_hull_meV_per_atom": 13, "magnetic_order": "antiferromagnetic", "kind_of_order_is_decided_in_this_method": false}, "notes_on_the_results": {"notes": ["The basins leave out 4% of the cell, where the density is under 0.001 electrons per bohr³.", "The remaining notes are on the crystal's structure and ground state.", "The magnetic order is undecided, since the lowest states are too close to rank with confidence. DFT often gives a metal weak moments that the real one lacks, so this one's may not be real.", "The ground state's Fermi level lies about 0.3 eV below a gap of about 0.5 eV, with 4 holes between them for every 44 atoms."]}, "run_times": {"this_property": ["Our DFT code, r²SCAN+rVV10 single point with Bader charges (44 atoms, 108 k-points, spin-polarised): 1.7 h on 16 vCPUs (Intel Xeon)."]}}